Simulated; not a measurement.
{"property": "segregation of a dopant, solute or vacancy to a planar fault", "host": "RuAl", "host_structure": "B2", "fault": "antiphase boundary on (1 1 2), with a shift of 1/2[1 1 -1]", "guest": "Pt on a site of Ru", "series": ["Guests on sites of Ru at the antiphase boundary on (1 1 2), with a shift of 1/2[1 1 -1] in B2 RuAl"], "definition": "A segregation energy is that of the cell with the guest at a site, less that with it at the reference, 11.6 Å from the fault's middle. A negative one means that the fault binds the guest. As the clean fault relaxed, its two sides moved 0.5 Å sideways from the ideal structure's.", "method": "r²SCAN, with plane waves and PAW, in a fixed periodic cell of 160 sites, in which the faults lie 24 Å apart and the guest 8.4 Å from its images. The learned potential PET-MAD, which knows no charge, relaxed 15 starts, with the guest or its neighbours pushed off each site. r²SCAN relaxed every atom, from each ideal site, keeping each start's symmetry. The plane waves faded out smoothly about a cutoff of 570 eV, with Gaussian smearing of 0.2 eV, and energies are taken to zero width. It was relaxed on 3×3×1 k-points, and its energy is on 9×7×2. The DFT code's search for lower electronic states ran on each final structure, on the coarser mesh, and included magnetic ones. PBEsol and RPBE repeated the main sites as single points on r²SCAN's structures, at 360 and 360 eV. The structures were scaled by 0.998 for PBEsol and 1.013 for RPBE, which brings the pure host to that functional's own volume. There is no spin–orbit coupling, and no vibration or temperature. Neighbours are listed out to 3.15 Å, or to 1.22 times the nearest one's distance if that is more.", "known_errors": "These segregation energies haven't been checked against measurements. Wider or longer cells, or denser k-meshes, moved the energies of ten substitutional solutes in nonmagnetic elemental metals by 0.005 eV (5%) on average, and at most by 0.02. Larger cells weren't tried in compounds. A search with three times the starts and no symmetry changed one of 13 cases drawn at random, none of them an interstitial, by over 0.01 eV. That was Ni in TiN, by 0.06, which can leave its site in several directions. A metal's expansion is an estimate, corrected by the finer mesh's stress and a guessed stiffness, and can differ by 0.05 Å from its relaxed structure's.", "segregation_energy_on_the_site_nearest_the_fault's_middle_eV": {"r2SCAN": 0.884, "PBEsol": 0.805, "RPBE": 0.767}, "agreement": "The methods agree on the sign. They span 0.117, or 14% of their mean size.", "lowest_site_near_the_fault": {"height_ang": -3.02, "segregation_energy_eV": {"r2SCAN": 0.369, "PBEsol": 0.337, "RPBE": 0.329}}, "sites": [{"height_ang": -0.59, "segregation_energy_eV": {"r2SCAN": 0.884, "PBEsol": 0.805, "RPBE": 0.767}, "r2SCAN": {"without_the_guest": {"neighbours_ang": "2 Ru at 2.499, 1 Al at 2.580, 1 Al at 2.591, 1 Al at 2.643, 2 Al at 2.650, 1 Ru at 2.697, 2 Ru at 2.894, 1 Al at 2.903, 1 Ru at 2.975", "bader_charge_e": -1.26}, "neighbours_ang": "2 Al at 2.570, 2 Al at 2.591, 1 Al at 2.610, 2 Ru at 2.634, 1 Ru at 2.782, 2 Ru at 2.857, 1 Ru at 2.916, 1 Al at 3.032", "move_off_the_site_ang": 0.13, "bader_charge_e": -1.92, "segregation_on_the_coarser_mesh_eV": 0.891}}, {"height_ang": -1.69, "segregation_energy_eV": {"r2SCAN": 0.587, "PBEsol": 0.522, "RPBE": 0.489}, "r2SCAN": {"without_the_guest": {"neighbours_ang": "2 Al at 2.511, 1 Al at 2.589, 1 Al at 2.594, 2 Al at 2.648, 1 Ru at 2.697, 1 Al at 2.722, 1 Al at 2.814, 2 Ru at 2.894, 1 Ru at 3.060, 2 Ru at 3.076", "bader_charge_e": -2.3}, "neighbours_ang": "2 Al at 2.552, 1 Al at 2.617, 1 Al at 2.649, 2 Al at 2.690, 1 Al at 2.717, 1 Ru at 2.780, 1 Al at 2.876, 2 Ru at 2.912, 2 Ru at 3.011, 1 Ru at 3.024", "move_off_the_site_ang": 0.08, "bader_charge_e": -2.42, "segregation_on_the_coarser_mesh_eV": 0.571}}, {"height_ang": -3.02, "segregation_energy_eV": {"r2SCAN": 0.369, "PBEsol": 0.337, "RPBE": 0.329}, "r2SCAN": {"without_the_guest": {"neighbours_ang": "1 Al at 2.486, 2 Al at 2.516, 1 Al at 2.580, 3 Al at 2.590, 1 Al at 2.602, 1 Ru at 2.975, 2 Ru at 2.997, 1 Ru at 3.002, 2 Ru at 3.076", "bader_charge_e": -2.39}, "neighbours_ang": "1 Al at 2.562, 2 Al at 2.575, 1 Al at 2.613, 2 Al at 2.637, 1 Al at 2.650, 1 Al at 2.661, 1 Ru at 2.959, 3 Ru at 2.968, 2 Ru at 3.041", "move_off_the_site_ang": 0.02, "bader_charge_e": -2.43, "segregation_on_the_coarser_mesh_eV": 0.361}}, {"height_ang": -10.35, "segregation_energy_eV": {"r2SCAN": 0.001}, "r2SCAN": {"without_the_guest": {"neighbours_ang": "8 Al at 2.583, 6 Ru at 2.983", "bader_charge_e": -2.12}, "neighbours_ang": "2 Al at 2.623, 6 Al at 2.629, 5 Ru at 2.964, 1 Ru at 2.967", "move_off_the_site_ang": 0.0, "bader_charge_e": -2.3, "segregation_on_the_coarser_mesh_eV": 0.004}}, {"height_ang": -11.57, "role": "the reference", "stands_at_eV": 0.0, "r2SCAN": {"without_the_guest": {"neighbours_ang": "8 Al at 2.583, 6 Ru at 2.983", "bader_charge_e": -2.12}, "neighbours_ang": "2 Al at 2.623, 6 Al at 2.629, 6 Ru at 2.966", "move_off_the_site_ang": 0.0, "bader_charge_e": -2.3}}], "relaxation_volume_at_the_reference_from_the_cell's_pressure_r2SCAN_ang3": 1.0, "clean_fault_r2SCAN": {"energy_mJ_per_m2": 942, "expansion_along_the_normal_ang": 0.1, "volume_for_each_site_ang3": 13.33}, "perfect_crystal_r2SCAN": {"space_group": "Pm-3m (221)", "unstrained_cell_to_which_the_indices_refer": {"a_ang": 2.983, "b_ang": 2.983, "c_ang": 2.983, "alpha": 90.0, "beta": 90.0, "gamma": 90.0}, "bulk_modulus_at_fixed_shape_and_sites_GPa": 220}, "structures_r2SCAN": {"about": "The atoms are those nearest the guest, in Å from it, with z along the fault's normal.", "cell_ang": [[8.438, 0.0, 0.0], [0.0, 10.334, 0.0], [0.0, -1.344, 24.459]], "at_a_height_of_-0.59_ang": ["Pt 0.000 0.000 0.000", "Al 0.000 0.877 -2.413", "Al 0.000 2.570 0.046", "Al 2.102 -0.952 -1.178", "Al -2.102 -0.952 -1.178", "Al 0.000 -2.610 0.031", "Ru 2.153 0.428 1.455", "Ru -2.153 0.428 1.455", "Ru 0.000 -1.244 2.488", "Ru 2.128 1.643 -0.968", "Ru -2.128 1.643 -0.968", "Ru 0.000 -1.748 -2.334", "Al 0.000 1.327 2.726", "Al 2.118 -2.174 1.523", "Al -2.118 -2.174 1.523", "Al 2.112 2.992 1.534", "Al -2.112 2.992 1.534", "Ru 0.000 3.438 -2.287", "Ru 2.112 0.001 -3.551", "Ru -2.112 0.001 -3.551", "Ru 2.108 -3.520 -0.968", "Ru -2.108 -3.520 -0.968", "Ru 4.219 -0.038 0.115", "Al 2.108 -0.468 3.921", "Al -2.108 -0.468 3.921", "Ru 0.000 3.908 2.527", "Al 0.000 -3.835 2.722"], "at_the_reference": ["Pt 0.000 0.000 0.000", "Al 0.000 2.623 -0.001", "Al 0.000 -2.624 0.000", "Al -2.146 0.878 1.237", "Al -2.146 -0.875 -1.239", "Al 2.146 0.878 1.237", "Al 2.146 -0.875 -1.239", "Al 0.000 0.878 -2.480", "Al 0.000 -0.877 2.481", "Ru -2.096 -1.711 1.211", "Ru 2.096 -1.711 1.211", "Ru 0.000 -1.711 -2.423", "Ru -2.096 1.713 -1.212", "Ru 0.000 1.712 2.422", "Ru 2.096 1.713 -1.212", "Ru 4.219 -0.001 0.001", "Ru -2.112 0.002 3.655", "Ru 2.112 0.002 3.655", "Ru -2.112 -3.447 -1.220", "Ru 2.112 -3.447 -1.220", "Ru 0.000 -3.448 2.439", "Ru -2.112 0.002 -3.658", "Ru 2.112 0.002 -3.658", "Ru -2.112 3.450 1.219", "Ru 0.000 3.450 -2.439", "Ru 2.112 3.450 1.219"]}, "run_times": ["r²SCAN relaxation of the perfect crystal, in the DFT code (2 atoms): 15 s on 8 vCPUs (AMD EPYC).", "a search of a boundary's structures on the learned potential PET-MAD (40 atoms): 31 s on 16 vCPUs (Intel Xeon).", "r²SCAN relaxation of a fault, with single points of it and of the perfect crystal, in the DFT code (40 atoms): 887 s on 16 vCPUs (AMD EPYC).", "a search of a guest's sites and forms on the learned potential PET-MAD (160 atoms): 74 s on 16 vCPUs (Intel Xeon).", "r²SCAN runs of the wide cell without a guest, in the DFT code, 2 runs (160 atoms): 245 to 278 s each on 16 vCPUs (AMD EPYC).", "r²SCAN relaxation and single point of a guest at one site, in the DFT code, 5 runs (160 atoms): 1,320 to 4,126 s each on 16 vCPUs (AMD EPYC, Intel Xeon, Intel Xeon 6975P-C, Intel Xeon Platinum 8488C).", "PBEsol search for the perfect crystal's volume, in the DFT code (2 atoms): 6 s on 8 vCPUs (AMD EPYC).", "PBEsol single points on r²SCAN's structures, in the DFT code, 4 runs (160 atoms): 550 to 1,215 s each on 16 vCPUs (Intel Xeon, Intel Xeon 6975P-C).", "RPBE search for the perfect crystal's volume, in the DFT code (2 atoms): 9 s on 8 vCPUs (AMD EPYC).", "RPBE single points on r²SCAN's structures, in the DFT code, 4 runs (160 atoms): 667 to 961 s each on 16 vCPUs (AMD EPYC 9755, Intel Xeon 6975P-C)."]}